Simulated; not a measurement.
{"formula": "LaAl6", "space_group": "P4/nbm", "property": "plasma frequency and Fermi velocity", "method": {"name": "r²SCAN", "program": "The DFT code and BoltzTraP2 26.3.1", "known_error": "In our tests on 28 metals, its plasma frequencies missed the measured ones by 13% in the median and were mostly too high, most of all in the magnets Fe and FeSn, at 1.7 and 2.6 times the measured."}, "notes": ["BoltzTraP2 interpolated the bands from 189 irreducible k-points. The sums over the Fermi surface are at 300 K, without spin–orbit coupling. The plasma frequency is Drude's, unscreened. All electrons are taken to have one mean free path λ, which isn't calculated. Correlations that make electrons heavier are left out."], "values": {"plasma_frequency_eV": 3.91, "rms_fermi_velocity_1e5_m_per_s": 8.96, "resistivity_times_mean_free_path_1e-16_ohm_m2": 31.4, "lowest_plasma_frequency_eV": 2.41, "highest_plasma_frequency_eV": 4.48, "resistivity_times_mean_free_path_along_best_axis_1e-16_ohm_m2": 25.1, "resistivity_times_mean_free_path_along_worst_axis_1e-16_ohm_m2": 63.2}, "structure": {"origin_choice": 2, "cell": {"a": 5.998, "c": 8.013}, "sites": [["La", "2c", 0.75, 0.25, 0], ["Al", "4g", 0.25, 0.25, 0.1623], ["Al", "8m", 0.0653, 0.9347, 0.3543]], "relaxed_in": "r²SCAN", "starting_structure": "a guess, made by putting other elements into another crystal's structure, and relaxing or resizing it with learned potentials"}, "ground_state": {"method": "r²SCAN", "program": "dft", "energy_above_hull_meV_per_atom": 70, "magnetic_order": "none"}, "notes_on_the_results": {"notes": ["The plasma frequency is 4.48 eV in the ab plane and 2.41 along c, with a root mean square of 3.91. On their own k-mesh, these sums have 0.15 states per eV and atom at the Fermi level.", "The resistivity times λ is 25.1 × 10⁻¹⁶ Ω m² in the ab plane and 63.2 along c, with a harmonic mean of 31.4."]}, "run_times": {"this_property": ["r²SCAN single point with band energies, 5 runs (14 atoms, 150 k-points): from 6 s (bands at 39 k-points) to 16 s (bands at 320 k-points) on 16 vCPUs (AMD EPYC), summing to 50 s.", "BoltzTraP2, band interpolation and Boltzmann transport, 3 runs (14 atoms): from 9 s (10 bands, 84 irreducible k-points) to 10 s (8 bands, 189 irreducible k-points) on 4 vCPUs (Intel Xeon), summing to 29 s.", "Together these used 15 vCPU-minutes."]}}